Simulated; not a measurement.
{"formula": "Fr3La(PO4)2", "space_group": "P-3m1", "property": "orbital make-up of the electronic states", "method": {"name": "r²SCAN, with Löwdin's projections of the states", "program": "our DFT code", "known_error": "In our tests on 61 crystals, our DFT code and VASP agreed within 0.05 eV on a centre and 1 point on a share nine times in ten, but another choice of orbitals often changes a share by 10 to 60% of itself, and typically moves a centre by 0.1 eV, or by 0.3 for an early metal's d and 0.7 for a metal's p."}, "notes": ["Our DFT code projects the states on free atoms' orbitals, made orthogonal by Löwdin's method, and our own script averages over energy, so counts and shares are approximate.", "A shell's centre is the mean energy of the middle 80% of its filled states, over all its element's atoms, and its marks are the means around their 10% and 90% points. Its count includes its share of the bonds, so a formally empty shell has one too.", "What a shell has below the lowest energy that is counted, as in the 2s bands of N, O and F, is left out, so its count can be short.", "Energies are from the valence-band top, and states are counted down to −12 eV. A shell may have gaps between its marks, so its centre is a mean and needn't be a level. Weight in a distant band can pull a mark far out, and the centre too.", "The shares of the highest filled and the lowest empty state are means over any states that are degenerate with them. Those within 0.3 eV can differ, since a flatter band nearby can outweigh that state.", "The rest of the states lies in shells that aren't named, such as most elements' outer s, or in no orbital, as between the atoms. At the lowest empty state it is so large that the named shells are a poor description. Most metals' empty p shells aren't projected on, so their neighbours' counts and shares take in part of that weight.", "The d shell of La is wide enough to take in part of the neighbours' states, so its weight in the filled states can be too high.", "The f shell of La is empty in the free atom, so its count is mixed in from other states, and its weight in the filled states depends much on the projection.", "r²SCAN puts the empty f levels of La too low, so their share of the lowest empty states can be too high.", "The values leave out spin–orbit coupling.", "The remaining notes are on the crystal's structure and ground state.", "Nearly all the compounds of Fr from which the hull is built are copies of like elements' compounds, so a missing competing phase is likelier than usual.", "The gap in r²SCAN is typically 20 to 30% too narrow, by our tests."], "values": {"filled_shells": {"La 5d": {"electrons_per_atom": 1.2, "centre_eV": -3.48, "lower_mark_eV": -6.9, "upper_mark_eV": -0.7}, "La 4f": {"electrons_per_atom": 0.2, "centre_eV": -2.18, "lower_mark_eV": -5.2, "upper_mark_eV": -0.2}, "P 3p": {"electrons_per_atom": 1.1, "centre_eV": -4.5, "lower_mark_eV": -5.8, "upper_mark_eV": -2.6}, "O 2p": {"electrons_per_atom": 5.0, "centre_eV": -2.13, "lower_mark_eV": -5.4, "upper_mark_eV": -0.2}}, "shares_within_0.3_eV_of_the_valence_band_top_percent": {"O 2p": 97, "La 4f": 1, "the rest": 2}, "shares_within_0.3_eV_of_the_conduction_band_bottom_percent": {"La 4f": 78, "La 5d": 4, "P 3p": 1, "O 2p": 1, "the rest": 16}, "shares_of_the_highest_filled_state_percent": {"O 2p": 98, "the rest": 1}, "shares_of_the_lowest_empty_state_percent": {"La 5d": 12, "P 3p": 2, "O 2p": 1, "the rest": 85}}, "structure": {"cell": {"a": 6.006, "c": 8.763}, "sites": [["Fr", "1a", 0, 0, 0], ["Fr", "2d", "1/3", "2/3", 0.2321], ["La", "1b", 0, 0, 0.5], ["P", "2d", "1/3", "2/3", 0.7142], ["O", "2d", "1/3", "2/3", 0.8882], ["O", "6i", 0.1927, 0.8073, 0.6536]], "relaxed_in": "r²SCAN", "starting_structure": "a guess, made by putting other elements into another crystal's structure, with its cell estimated from like compounds, by learned potentials and a fit to DFT's volumes"}, "ground_state": {"method": "r²SCAN", "program": "our DFT code", "energy_above_hull_meV_per_atom": 0, "magnetic_order": "none"}, "run_times": {"this_property": ["Our DFT code, r²SCAN single point with density of states (14 atoms, 75 k-points, 847-point k-mesh for the density of states): 16 s on 16 vCPUs (Intel Xeon)."]}}